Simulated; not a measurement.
{"title": "Ordered monolayers of R–OH (R = 1H,1H,2H,2H-perfluorodecyl) on bare hexagonal La₂O₃(0001)", "method": "Plane-wave PAW DFT in VASP 6.6.1, at 0 K with no vibrations. rev-vdW-DF2 relaxed the structures, and r²SCAN+rVV10, optB88-vdW and BEEF-vdW are single points on those. The three vdW-DFs use VASP's recommended PAW datasets at 500 eV, and r²SCAN+rVV10 harder ones at 600 eV. The single points have real-space projectors, a dipole correction and on a metal a finer mesh of k-points than the relaxations. Smearing is Gaussian, of 0.15 eV on a metal and otherwise 0.03, and energies are extrapolated to none. At each density, rigid molecules with extended chains were packed from random starts, the learned potential PET-MAD-S with D3 relaxed and varied the best of those, and DFT relaxed the lowest few. The free molecule is the lowest of up to four conformers, with its chain extended. A second search on the potential began from the lowest arrangements of the heads and their protons that it had found with ethyl tails.", "known_errors": "This kind of calculation missed our marks against measured monolayers, each of which was compared at its measured density, or else at the one with the lowest energy per molecule. For 33 layers the change of work function was off by 0.5 to 0.6 eV (69 to 87%, by the functional), mostly too negative, which is about as poor as guessing one value. Only 8 of those were measured from a clean face, and there rev-vdW-DF2 was off by 0.4 eV (56%). The tilts of 22 were off by 23° (109%), mostly too large. The thicknesses of 13 were off by 18%, and the densities of 18 by 19%, both mostly too small. The energies are unchecked. A second, harder search of 55 random layers found a packing over 0.1 eV lower for 3 of them, by up to 0.3 eV (16%). It moved their changes of work function, which depend strongly on the packing, by about 0.14 eV (12%) on average, and by up to 1.6 eV. Finer k-points moved 16 layers' energies by at most 0.02 eV (0.3% on average). The layer is a perfect crystal with at most three molecules in its cell, on a flat face. So small a cell can space the heads unevenly, which overstates a layer's crowding. A real layer has disordered chains, domains and pinholes, and may rebuild the face, as thiolates do on Cu, Ag and Au by binding adatoms. The search started from the stated form of the head, with acidic protons free to move, so another form may be lower. No barrier to forming the layer, or to its falling apart, was calculated. The energies leave out the entropy that a gas loses on binding, and any solvent, so they don't by themselves say which density forms. ", "face": {"name": "bare hexagonal La₂O₃(0001)", "made": "The slab was cut from the bulk crystal, with 2 layers of five planes, of which the lowest is held. Its back is bare and relaxed. It keeps the lattice constants of r²SCAN+rVV10, and was relaxed again in each layer's own cell."}, "molecule": {"formula": "C₁₀H₅F₁₇O", "smiles": "OCCC(F)(F)C(F)(F)C(F)(F)C(F)(F)C(F)(F)C(F)(F)C(F)(F)C(F)(F)F", "R": "1H,1H,2H,2H-perfluorodecyl"}, "equation": "R–OH → RO* + H*", "notation": "* marks what is on the face, and a negative energy is downhill from the clean face and the gas. The H* is on one of the face's anions. A tilt is from the face's normal, and the thickness runs from the clean face's highest atom to each molecule's highest, both other than H, and is averaged over the cell's molecules. The change of work function is that of the vacuum level over the face, against that under the slab. It leaves out band bending.", "layers": [{"molecules_per_nm²": 3.74, "area_per_molecule_Å²": 26.7, "molecules_in_the_cell": 2, "k_points": "2×3", "energy_of_the_equation_per_molecule_eV": {"rev-vdW-DF2": -1.81, "r²SCAN+rVV10": -2.21, "optB88-vdW": -2.43, "BEEF-vdW": -1.77}, "energy_per_area_in_rev-vdW-DF2_eV_per_nm²": -6.8, "change_of_work_function_eV": {"rev-vdW-DF2": 0.58, "r²SCAN+rVV10": 0.68, "optB88-vdW": 0.6, "BEEF-vdW": 0.71}, "tilt_of_each_tail_degrees": [29, 29], "thickness_Å": 13.4, "gauche_bonds_within_the_cell's_tails": 0, "each_molecule's_bonds_to_the_face_Å": ["O–La 2.58, O–La 2.67, O–La 2.75", "O–La 2.51, O–La 2.62"], "packings_relaxed_with_the_potential": 459, "DFT's_other_packings_above_it_eV_per_molecule": [0.12, 0.12, 0.14], "notes_on_the_results": {"doubts": ["One of the face's O has moved by 2.5 Å under the layer, and the values include that change of the face."]}}, {"molecules_per_nm²": 2.99, "area_per_molecule_Å²": 33.4, "molecules_in_the_cell": 2, "k_points": "2×3", "energy_of_the_equation_per_molecule_eV": {"rev-vdW-DF2": -1.81, "r²SCAN+rVV10": -2.17, "optB88-vdW": -2.35, "BEEF-vdW": -1.69}, "energy_per_area_in_rev-vdW-DF2_eV_per_nm²": -5.4, "change_of_work_function_eV": {"rev-vdW-DF2": -0.48, "r²SCAN+rVV10": -0.4, "optB88-vdW": -0.47, "BEEF-vdW": -0.38}, "tilt_of_each_tail_degrees": [40, 43], "thickness_Å": 11.7, "gauche_bonds_within_the_cell's_tails": 0, "each_molecule's_bonds_to_the_face_Å": ["O–La 2.55, O–La 2.61, O–La 2.74, F–La 3.03", "O–La 2.54, O–La 2.57, O–La 2.97"], "packings_relaxed_with_the_potential": 388, "DFT's_other_packings_above_it_eV_per_molecule": [0.02, 0.05, 0.08], "notes_on_the_results": {"doubts": ["One of the face's O has moved by 1.1 Å under the layer, and the values include that change of the face."]}}, {"molecules_per_nm²": 2.49, "area_per_molecule_Å²": 40.1, "molecules_in_the_cell": 1, "k_points": "3×3", "energy_of_the_equation_per_molecule_eV": {"rev-vdW-DF2": -1.64, "r²SCAN+rVV10": -1.97, "optB88-vdW": -2.06, "BEEF-vdW": -1.4}, "energy_per_area_in_rev-vdW-DF2_eV_per_nm²": -4.1, "change_of_work_function_eV": {"rev-vdW-DF2": -1.1, "r²SCAN+rVV10": -1.05, "optB88-vdW": -1.1, "BEEF-vdW": -1.01}, "tilt_of_each_tail_degrees": [37], "thickness_Å": 12.0, "gauche_bonds_within_the_cell's_tails": 1, "each_molecule's_bonds_to_the_face_Å": ["O–La 2.60, O–La 2.72, O–La 2.95, F–La 3.01, F–La 3.17"], "packings_relaxed_with_the_potential": 187, "DFT's_other_packings_above_it_eV_per_molecule": [0.03, 0.04, 0.06], "notes_on_the_results": {"doubts": ["One of the face's O has moved by 0.9 Å under the layer, and the values include that change of the face."]}}], "between_the_densities": {"molecules_per_nm²_with_the_lowest_energy_per_molecule": {"rev-vdW-DF2": 2.99, "r²SCAN+rVV10": 3.74, "optB88-vdW": 3.74, "BEEF-vdW": 3.74}, "one_density_is_within_0.05_eV_of_the_lowest_in_every_method": true, "energy_of_each_added_molecule_eV": {"from 2.49 to 2.99 per nm²": {"rev-vdW-DF2": -2.6, "r²SCAN+rVV10": -3.2, "optB88-vdW": -3.8, "BEEF-vdW": -3.1}, "from 2.99 to 3.74 per nm²": {"rev-vdW-DF2": -1.8, "r²SCAN+rVV10": -2.4, "optB88-vdW": -2.8, "BEEF-vdW": -2.1}}, "note": "An added molecule's energy is a small difference between two layers, which magnifies their errors several times."}, "structure_of_one_layer": {"molecules_per_nm²": 2.99, "cell_Å": [[-9.822, 3.402, 0.0], [0.0, -6.805, 0.0], [0.0, 0.0, 42.0]], "atoms_Å": ["O -3.93 -2.27 1.00 held", "La -5.89 -1.14 1.60 held", "O -3.93 0.00 3.11 held", "La -3.93 -2.27 4.59 held", "O -5.90 -1.14 5.24 held", "O -3.94 -2.24 7.22", "La -5.95 -1.10 7.72", "O 0.39 0.19 9.34", "La -4.02 -2.19 10.50", "O -6.09 -1.26 10.85", "O -5.89 1.13 1.00 held", "La -7.86 2.27 1.60 held", "O -5.90 -3.40 3.11 held", "La -5.90 1.13 4.59 held", "O -7.86 2.27 5.24 held", "O -5.92 1.08 6.98", "La -7.83 2.28 7.70", "O -1.99 -4.04 9.36", "La -5.84 1.07 10.72", "O -7.67 2.14 11.55", "O -0.00 -2.27 1.00 held", "La -1.97 -1.14 1.60 held", "O -0.00 0.00 3.11 held", "La -0.00 -2.27 4.59 held", "O -1.97 -1.14 5.24 held", "O -0.04 -2.24 7.09", "La -1.97 -1.08 7.69", "O -5.76 -3.73 9.25", "La 0.13 -2.15 10.70", "O -1.93 -1.24 10.16", "O -1.97 -5.67 1.00 held", "La -3.93 -4.54 1.60 held", "O -1.97 -3.40 3.11 held", "La -1.97 -5.67 4.59 held", "O -3.93 -4.54 5.24 held", "O -1.92 -5.72 6.98", "La -3.92 -4.61 7.72", "O -8.06 0.22 9.22", "La -2.05 -5.81 10.90", "O -3.98 -4.26 11.78", "O -7.86 -2.27 1.00 held", "La -0.00 -4.54 1.60 held", "O -7.86 0.00 3.11 held", "La -7.86 -2.27 4.59 held", "O -0.00 -4.54 5.24 held", "O -7.84 -2.24 7.03", "La -0.00 -4.54 7.75", "O -4.10 0.22 9.20", "La -8.00 -2.45 11.00", "O -0.07 -4.29 11.84", "O -10.11 3.24 12.34", "C -10.16 2.50 13.53", "C -8.89 2.63 14.40", "C -8.62 4.06 14.84", "F -9.74 4.87 14.76", "F -7.67 4.66 14.00", "C -8.12 4.15 16.31", "F -6.97 3.41 16.42", "F -9.09 3.57 17.09", "C -7.82 5.58 16.89", "F -6.87 6.17 16.10", "F -8.96 6.34 16.84", "C -7.30 5.58 18.37", "F -8.07 4.75 19.13", "F -6.01 5.11 18.37", "C -7.32 6.99 19.05", "F -6.89 7.93 18.16", "F -8.60 7.28 19.41", "C -6.42 7.08 20.34", "F -6.58 5.93 21.07", "F -5.11 7.16 19.96", "C -6.75 8.30 21.26", "F -7.94 8.07 21.89", "F -6.87 9.42 20.48", "C -5.69 8.61 22.36", "F -6.17 9.61 23.15", "F -5.47 7.52 23.12", "F -4.52 9.02 21.82", "H -11.04 2.78 14.14", "H -10.27 1.39 13.35", "H -8.02 2.28 13.83", "H -9.01 1.99 15.29", "O -3.76 -7.18 12.26", "C -4.58 -7.38 13.37", "C -3.93 -7.09 14.73", "C -3.61 -5.63 14.97", "F -4.71 -4.83 14.67", "F -2.58 -5.18 14.17", "C -3.22 -5.33 16.45", "F -2.09 -6.06 16.72", "F -4.24 -5.77 17.25", "C -2.96 -3.83 16.83", "F -1.99 -3.30 16.01", "F -4.12 -3.14 16.64", "C -2.49 -3.62 18.32", "F -3.47 -4.12 19.15", "F -1.34 -4.32 18.51", "C -2.22 -2.14 18.74", "F -1.10 -1.71 18.11", "F -3.27 -1.36 18.35", "C -2.05 -1.96 20.30", "F -3.29 -2.04 20.88", "F -1.27 -2.96 20.80", "C -1.42 -0.59 20.71", "F -2.12 0.41 20.10", "F -0.13 -0.54 20.30", "C -1.43 -0.28 22.25", "F -0.76 0.87 22.45", "F -2.69 -0.14 22.71", "F -0.82 -1.27 22.94", "H -5.53 -6.77 13.32", "H -4.95 -8.43 13.43", "H -2.99 -7.66 14.83", "H -4.61 -7.42 15.53", "H -4.05 -4.31 12.75", "H -0.13 -4.56 12.78"]}, "run_times": ["rev-vdW-DF2 relaxation of a molecule in VASP, with the learned potential PET-MAD-S choosing the steps, 2 runs (33 atoms): 599 to 876 s each on 32 vCPUs (AMD EPYC).", "single points of a molecule in VASP, in rev-vdW-DF2, optB88-vdW, BEEF-vdW (33 atoms): 692 s on 32 vCPUs (AMD EPYC).", "single points of a molecule in VASP, in r²SCAN+rVV10 (33 atoms): 335 s on 32 vCPUs (AMD EPYC).", "search over packings with the learned potential PET-MAD-S and D3, 14 runs (58 to 116 atoms): 273 to 1,513 s each on 32 vCPUs (AMD EPYC, Intel Xeon).", "rev-vdW-DF2 relaxation in VASP, with the learned potential PET-MAD-S choosing the steps, 12 runs (63 to 116 atoms): 1,236 to 5,546 s each on 32 vCPUs (AMD EPYC, Intel Xeon).", "rev-vdW-DF2 relaxation in VASP, with the learned potential PET-MAD-S choosing the steps, 6 runs (30 to 50 atoms): 611 to 4,355 s each on 16 vCPUs (AMD EPYC).", "single points in VASP, in rev-vdW-DF2, optB88-vdW, BEEF-vdW, 3 runs (63 to 116 atoms): 1,039 to 2,242 s each on 32 vCPUs (AMD EPYC).", "single points in VASP, in r²SCAN+rVV10, 6 runs (30 to 116 atoms): 899 to 4,133 s each on 32 vCPUs (AMD EPYC, Intel Xeon).", "single points in VASP, in rev-vdW-DF2, with spin, 3 runs (63 to 116 atoms): 740 to 1,555 s each on 32 vCPUs (AMD EPYC).", "single points in VASP, in rev-vdW-DF2, optB88-vdW, BEEF-vdW, 3 runs (30 to 50 atoms): 1,137 to 2,136 s each on 16 vCPUs (AMD EPYC, Intel Xeon).", "search over packings with the learned potential PET-MAD-S and D3, 7 runs (39 to 63 atoms): 132 to 352 s each on 16 vCPUs (AMD EPYC, Intel Xeon)."]}